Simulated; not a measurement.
{"series": "Adsorption of the hydrides of C, N, O and F on GaN(10-10), with one NH₂ on each top Ga and one H on each top N", "what_changes": "the element", "about": "These values are gathered from the members' own records, and the series may have further members that aren't given here. A pair of members is compared in the methods that have both. The methods disagree on it if two put it in opposite orders, each by more than any stated margin, and it's otherwise too close to tell if one is within that margin. Signs are counted likewise. A percentage is null where the mean size is within the margin. Agreement between methods doesn't show that they're right.", "quantities": [{"quantity": "adsorption energy, in eV", "methods_and_checks": ["Plane-wave PAW DFT, with one adsorbate in a periodic slab's cell. A learned potential proposed the poses, r²SCAN+rVV10 relaxed the best, and the other functionals took its lowest structure, which they relaxed again on metals and left as it was elsewhere, so another form may be lower in them. Each value is for the lowest structure found in which the adsorbate stays whole, counted from the clean slab and the free adsorbate, and is negative for binding. A member that reacted in every start, or in effect in its lowest structure, is missing. Reactions weren't searched for and no barrier was calculated, so a member with no remark on a lower product may be only metastable too. Members can also differ in their cell, as each one's coverage shows, and unlike surfaces in their slab's thickness and in how fully they're ended."], "members": [{"member": "CH4", "note": "1.0 per nm²; no bond to the surface; its class is unchecked against measurements", "r²SCAN+rVV10": -0.17, "rev-vdW-DF2": -0.14, "RPBE-D3": -0.18, "HSE06-D3": -0.18, "ωB97M-V": -0.17}, {"member": "NH3", "note": "1.0 per nm²; hydrogen-bonded; its class is unchecked against measurements", "r²SCAN+rVV10": -0.41, "rev-vdW-DF2": -0.36, "RPBE-D3": -0.38, "HSE06-D3": -0.41, "ωB97M-V": -0.39}, {"member": "H2O", "note": "1.0 per nm²; hydrogen-bonded; its class is unchecked against measurements", "r²SCAN+rVV10": -0.58, "rev-vdW-DF2": -0.51, "RPBE-D3": -0.49, "HSE06-D3": -0.54, "ωB97M-V": -0.49}, {"member": "HF", "note": "1.0 per nm²; hydrogen-bonded; the search also met a lower product of a reaction, at -1.16 eV in r²SCAN+rVV10; its class is unchecked against measurements", "r²SCAN+rVV10": -0.65, "rev-vdW-DF2": -0.56, "RPBE-D3": -0.55, "HSE06-D3": -0.57, "ωB97M-V": -0.52}], "agreement": {"margin": 0.05, "all methods": {"on_each_member's_sign": {"agree": 4, "disagree": 0}, "on_each_pair's_order": {"agree": 5, "disagree": 0, "too_close_to_tell": 1}}, "rev-vdW-DF2 against r²SCAN+rVV10": {"on_each_member's_sign": {"agree": 4, "disagree": 0}, "on_each_pair's_order": {"agree": 5, "disagree": 0, "too_close_to_tell": 1}, "mean_difference": 0.06, "mean_absolute_difference_as_percent_of_the_mean_size": 13.3, "mean_absolute_difference_in_changes_between_members_as_percent_of_their_mean_size": 12.4}, "RPBE-D3 against r²SCAN+rVV10": {"on_each_member's_sign": {"agree": 4, "disagree": 0}, "on_each_pair's_order": {"agree": 6, "disagree": 0}, "mean_difference": 0.0525, "mean_absolute_difference_as_percent_of_the_mean_size": 12.7, "mean_absolute_difference_in_changes_between_members_as_percent_of_their_mean_size": 24.2}, "HSE06-D3 against r²SCAN+rVV10": {"on_each_member's_sign": {"agree": 4, "disagree": 0}, "on_each_pair's_order": {"agree": 5, "disagree": 0, "too_close_to_tell": 1}, "mean_difference": 0.0275, "mean_absolute_difference_as_percent_of_the_mean_size": 7.2, "mean_absolute_difference_in_changes_between_members_as_percent_of_their_mean_size": 19.3}, "ωB97M-V against r²SCAN+rVV10": {"on_each_member's_sign": {"agree": 4, "disagree": 0}, "on_each_pair's_order": {"agree": 5, "disagree": 0, "too_close_to_tell": 1}, "mean_difference": 0.06, "mean_absolute_difference_as_percent_of_the_mean_size": 13.3, "mean_absolute_difference_in_changes_between_members_as_percent_of_their_mean_size": 28.6}}}]}